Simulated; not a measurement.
{"formula": "Y3InS", "space_group": "Cmcm", "property": "orbital make-up of the electronic states", "method": {"name": "r²SCAN+rVV10, with Löwdin's projections of the states", "program": "our DFT code", "known_error": "In our tests on 61 crystals, our DFT code and VASP agreed within 0.05 eV on a centre and 1 point on a share nine times in ten, but another choice of orbitals often changes a share by 10 to 60% of itself, and typically moves a centre by 0.1 eV, or by 0.3 for an early metal's d and 0.7 for a metal's p."}, "notes": ["Our DFT code projects the states on free atoms' orbitals, made orthogonal by Löwdin's method, and our own script averages over energy, so counts and shares are approximate.", "A shell's centre is the mean energy of the middle 80% of its filled states, over all its element's atoms, and its marks are the means around their 10% and 90% points. Its count includes its share of the bonds, so a formally empty shell has one too.", "Energies are from the Fermi level, and states are counted down to −17 eV. A shell may have gaps between its marks, so its centre is a mean and needn't be a level. Weight in a distant band can pull a mark far out, and the centre too.", "Densities of states are of both spins, and are converged to about 5%, except beside narrow peaks and in dips. Those at the Fermi level are averaged over about 0.1 eV, so beside a steep edge they take in its tail.", "The rest of the states lies in shells that aren't named, such as most elements' outer s, or in no orbital, as between the atoms. Most metals' empty p shells aren't projected on, so their neighbours' counts and shares take in part of that weight.", "The d shell of Y is wide enough to take in part of the neighbours' states, so its weight in the filled states and at the Fermi level can be too high.", "These states are calculated without spin–orbit coupling, which would split In 5p."], "caution": "The crystal's structure or ground state is in some doubt; see the notes after the results.", "values": {"filled_shells": {"Y 4d": {"electrons_per_atom": 2.1, "centre_eV": -2.03, "lower_mark_eV": -6.9, "upper_mark_eV": -0.3}, "In 5s": {"electrons_per_atom": 1.2, "centre_eV": -5.53, "lower_mark_eV": -6.5, "upper_mark_eV": -4.2}, "In 5p": {"electrons_per_atom": 2.6, "centre_eV": -1.5, "lower_mark_eV": -3.1, "upper_mark_eV": -0.7}, "S 3p": {"electrons_per_atom": 4.5, "centre_eV": -5.21, "lower_mark_eV": -5.9, "upper_mark_eV": -4.3}}, "states_at_the_fermi_level_per_eV_per_atom": 0.52, "mean_states_per_eV_per_atom_in_ranges_from_the_fermi_level": {"−1.5 to 0 eV": 0.74, "−0.3 to 0 eV": 0.61, "0 to 0.3 eV": 0.51, "0 to 1.5 eV": 0.62}, "shares_at_the_fermi_level_percent": {"Y 4d": 80, "In 5p": 10, "S 3p": 1, "In 5s": 1, "the rest": 8}, "states_at_the_fermi_level_per_eV_per_atom_of_its_element": {"Y 4d": 0.69, "In 5s": 0.014, "In 5p": 0.27, "S 3p": 0.027}}, "structure": {"cell": {"a": 3.929, "b": 12.971, "c": 10.291}, "sites": [["Y", "4c", 0, 0.0542, 0.25], ["Y", "8f", 0, 0.3614, 0.0504], ["In", "4c", 0, 0.7474, 0.25], ["S", "4a", 0, 0, 0]], "relaxed_in": "r²SCAN+rVV10", "starting_structure": "a guess, made by putting other elements into another crystal's structure, and relaxing or resizing it with learned potentials"}, "ground_state": {"method": "r²SCAN+rVV10", "program": "our DFT code", "energy_above_hull_meV_per_atom": 0, "magnetic_order": "antiferromagnetic"}, "notes_on_the_results": {"notes": ["Within 1.5 eV of the Fermi level the density of states, per eV and atom and averaged over about 0.1 eV, is highest (1.03) at −0.65 eV. It stays above half of that from −1.78 to −0.43 eV, which reaches beyond those 1.5 eV. Within 1.5 eV of the Fermi level it is lowest (0.46) at +1.30 eV.", "The remaining notes are on the crystal's structure and ground state.", "Learned potentials relaxed some other structures of this formula and put them higher, and DFT didn't calculate them, so one may still be lower.", "Only some starts reach its moments, and DFT often gives such a metal moments that the real one lacks, so this one's may not be real."]}, "run_times": {"this_property": ["Our DFT code, r²SCAN+rVV10 single point with density of states, 2 runs (20 atoms, 108 k-points, 595-point k-mesh for the density of states, spin-polarised): 2.7 to 3.2 min each on 16 vCPUs (AMD EPYC)."]}}